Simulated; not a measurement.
{"formula": "Ba3Sr2Ti5O15", "space_group": "C2/m", "property": "formation and cohesive energy", "units": {"formation energy": "eV per atom", "cohesive energy": "eV per atom"}, "notes": ["These energies are for 0 K, without zero-point motion, and without spin–orbit coupling unless their method names it.", "The real crystal has Ba and Sr at random. This is an ordered model of it, in a supercell of five formula units, which isn't cubic.", "A method without structure_from relaxed the crystal itself. Its time sums all of its runs on this crystal, with any search of magnetic orders. A method with structure_from starts from that ground state, whose runs its time leaves out, and so does one with relaxed_again_from, which then relaxes the crystal by its own method. Runs on elements and free atoms, which many crystals share, are mostly left out too. Machines differ, so like runs' times can differ severalfold. K-points are counted before symmetry."], "calculated": {"the local density approximation": [{"method": "LDA", "program": "our DFT code", "notes": ["Its PAW files were made for PBE, and in tests two programs' LDA formation energies typically differed by 0.01 eV per atom, and by 0.02 in oxides."], "values": {"formation energy": -3.518}, "vCPU_hours": 0.28, "longest_run": "Our DFT code, LDA single point (25 atoms, 36 k-points, spin-polarised): 23 s on 4 vCPUs (Intel Xeon)"}], "GGAs": [{"method": "BLYP", "program": "our DFT code", "values": {"formation energy": -3.214}, "vCPU_hours": 0.32, "longest_run": "Our DFT code, BLYP single point (25 atoms, 36 k-points, spin-polarised): 24 s on 4 vCPUs (Intel Xeon)"}, {"method": "PBE", "program": "VASP 6.6.1", "values": {"formation energy": -3.11}}, {"method": "PBE", "program": "our DFT code", "values": {"formation energy": -3.106}, "vCPU_hours": 0.23, "longest_run": "Our DFT code, PBE single point (25 atoms, 36 k-points, spin-polarised): 26 s on 4 vCPUs (Intel Xeon)"}, {"method": "PBEsol", "program": "our DFT code", "values": {"formation energy": -3.229}, "vCPU_hours": 0.25, "longest_run": "Our DFT code, PBEsol single point (25 atoms, 36 k-points, spin-polarised): 20 s on 4 vCPUs (Intel Xeon)"}, {"method": "PBEsol", "program": "VASP 6.6.1", "values": {"formation energy": -3.237}}, {"method": "revPBE", "program": "our DFT code", "values": {"formation energy": -2.928}, "vCPU_hours": 0.26, "longest_run": "Our DFT code, revPBE single point (25 atoms, 36 k-points, spin-polarised): 27 s on 4 vCPUs (Intel Xeon)", "notes_on_the_results": {"notes": ["Its formation energy is from bcc Ba (space group Im-3m), fcc Sr (space group Fm-3m, ferromagnetic in revPBE, unlike the real metal), hcp Ti (space group P6_3/mmc) and O₂ molecules."]}}, {"method": "RPBE", "program": "our DFT code", "values": {"formation energy": -2.906}, "vCPU_hours": 0.28, "longest_run": "Our DFT code, RPBE single point (25 atoms, 36 k-points, spin-polarised): 28 s on 4 vCPUs (Intel Xeon)", "notes_on_the_results": {"notes": ["Its formation energy is from bcc Ba (space group Im-3m), fcc Sr (space group Fm-3m, ferromagnetic in RPBE, unlike the real metal), hcp Ti (space group P6_3/mmc) and O₂ molecules."]}}], "GGAs with dispersion forces": [{"method": "BEEF-vdW", "program": "VASP 6.6.1", "values": {"formation energy": -3.154}}, {"method": "optB86b-vdW", "program": "VASP 6.6.1", "values": {"formation energy": -3.367}}, {"method": "optB88-vdW", "program": "VASP 6.6.1", "values": {"formation energy": -3.449}}, {"method": "PBE+D3", "program": "our DFT code", "values": {"formation energy": -3.2}, "vCPU_hours": 0.3, "longest_run": "Our DFT code, PBE+D3 single point (25 atoms, 36 k-points, spin-polarised): 27 s on 4 vCPUs (Intel Xeon)"}, {"method": "rev-vdW-DF2", "program": "VASP 6.6.1", "values": {"formation energy": -3.346}}, {"method": "revPBE+D3", "program": "our DFT code", "values": {"formation energy": -3.106}, "vCPU_hours": 0.25, "longest_run": "Our DFT code, revPBE+D3 single point with band energies (25 atoms, 36 k-points, bands at 35 k-points): 23 s on 4 vCPUs (Intel Xeon)"}, {"method": "rVV10", "program": "VASP 6.6.1", "values": {"formation energy": -3.358}}, {"method": "vdW-DF-cx", "program": "VASP 6.6.1", "values": {"formation energy": -3.319}}, {"method": "vdW-DF2", "program": "VASP 6.6.1", "values": {"formation energy": -3.451}}, {"method": "vdW-DF3-opt2", "program": "VASP 6.6.1", "values": {"formation energy": -3.386}}], "meta-GGAs": [{"method": "LAK", "program": "VASP 6.6.1", "values": {"formation energy": -3.414}, "notes_on_the_results": {"notes": ["Its formation energy is from bcc Ba (space group Im-3m), fcc Sr (space group Fm-3m), ω-Ti (space group P6/mmm, ferrimagnetic in LAK, unlike the real metal; LAK puts this form 16 meV per atom lower than hcp Ti) and O₂ molecules."]}}, {"method": "MS2", "program": "VASP 6.6.1", "values": {"formation energy": -3.262}}, {"method": "revTPSS", "program": "VASP 6.6.1", "notes": ["In our tests this functional took one or more elements, which it isn't run on, to energies that seem too low by over 0.1 eV per atom. A compound could do the same."], "values": {"formation energy": -3.204}}, {"method": "r²SCAN", "program": "our DFT code", "values": {"formation energy": -3.418, "cohesive energy": 6.45}, "vCPU_hours": 0.32, "longest_run": "Our DFT code, r²SCAN single point (25 atoms, 144 k-points): 14 s on 16 vCPUs (AMD EPYC)", "notes_on_the_results": {"notes": ["Its formation energy is from bcc Ba (space group Im-3m), fcc Sr (space group Fm-3m, ferromagnetic in r²SCAN, unlike the real metal; the moments lower it by about 8 meV per atom), ω-Ti (space group P6/mmm, lower in r²SCAN than its usual form) and O₂ molecules."]}}, {"method": "r²SCAN", "program": "VASP 6.6.1", "values": {"formation energy": -3.43, "cohesive energy": 6.43}, "notes_on_the_results": {"notes": ["Its formation energy is from bcc Ba (space group Im-3m), fcc Sr (space group Fm-3m, ferromagnetic in r²SCAN, unlike the real metal; the moments lower it by about 8 meV per atom), ω-Ti (space group P6/mmm, lower in r²SCAN than its usual form) and O₂ molecules."]}}, {"method": "r²SCAN", "program": "ABINIT 10.8.3", "notes": ["With this program's PAW files, the formation energies of some oxides, nitrides and fluorides lay 0.04 to 0.07 eV per atom from another program's in tests."], "values": {"formation energy": -3.391}, "notes_on_the_results": {"notes": ["Its formation energy is from bcc Ba (space group Im-3m), fcc Sr (space group Fm-3m, ferromagnetic in r²SCAN, unlike the real metal; the moments lower it by about 8 meV per atom), ω-Ti (space group P6/mmm, lower in r²SCAN than its usual form) and O₂ molecules."]}}, {"method": "r²SCAN+D3", "program": "our DFT code", "values": {"formation energy": -3.468}, "vCPU_hours": 0.28, "longest_run": "Our DFT code, r²SCAN+D3 single point with band energies (25 atoms, 36 k-points, bands at 10 k-points): 19 s on 4 vCPUs (Intel Xeon)", "notes_on_the_results": {"notes": ["Its formation energy is from bcc Ba (space group Im-3m), fcc Sr (space group Fm-3m, ferromagnetic in r²SCAN+D3, unlike the real metal; the moments lower it by about 8 meV per atom), ω-Ti (space group P6/mmm; r²SCAN+D3 puts this form 22 meV per atom lower than hcp Ti) and O₂ molecules."]}}, {"method": "r²SCAN+D4", "program": "our DFT code", "values": {"formation energy": -3.473}, "vCPU_hours": 0.28, "longest_run": "Our DFT code, r²SCAN+D4 single point with band energies (25 atoms, 36 k-points, bands at 10 k-points): 20 s on 4 vCPUs (Intel Xeon)", "notes_on_the_results": {"notes": ["Its formation energy is from bcc Ba (space group Im-3m), fcc Sr (space group Fm-3m, ferromagnetic in r²SCAN+D4, unlike the real metal; the moments lower it by about 8 meV per atom), ω-Ti (space group P6/mmm; r²SCAN+D4 puts this form 18 meV per atom lower than hcp Ti) and O₂ molecules."]}}, {"method": "r²SCAN+rVV10", "program": "our DFT code", "values": {"formation energy": -3.498, "cohesive energy": 6.61}, "vCPU_hours": 0.31, "longest_run": "Our DFT code, r²SCAN+rVV10 single point with band energies (25 atoms, 36 k-points, bands at 86 k-points): 11 s on 16 vCPUs (AMD EPYC)", "notes_on_the_results": {"notes": ["Its formation energy is from bcc Ba (space group Im-3m), fcc Sr (space group Fm-3m, ferromagnetic in r²SCAN+rVV10, unlike the real metal; the moments lower it by about 8 meV per atom), ω-Ti (space group P6/mmm, lower in r²SCAN+rVV10 than its usual form) and O₂ molecules."]}}, {"method": "SCAN", "program": "VASP 6.6.1", "values": {"formation energy": -3.458}, "notes_on_the_results": {"notes": ["Its formation energy is from bcc Ba (space group Im-3m), fcc Sr (space group Fm-3m, ferromagnetic in SCAN, unlike the real metal), ω-Ti (space group P6/mmm, ferrimagnetic in SCAN, unlike the real metal; SCAN puts this form 27 meV per atom lower than hcp Ti) and O₂ molecules."]}}], "hybrid functionals": [{"method": "B3LYP", "program": "our DFT code", "values": {}, "vCPU_hours": 0.97, "longest_run": "Our DFT code, B3LYP relaxation (25 atoms, 20 k-points, 5 steps): 72 s on 16 vCPUs (Intel Xeon)"}, {"method": "HSE06", "program": "our DFT code", "values": {"formation energy": -3.236}, "vCPU_hours": 0.92, "longest_run": "Our DFT code, HSE06 single point with band energies (25 atoms, 36 k-points, bands at 10 k-points): 57 s on 16 vCPUs (AMD EPYC)", "notes_on_the_results": {"notes": ["Its formation energy is from bcc Ba (space group Im-3m), fcc Sr (space group Fm-3m, ferromagnetic in the lowest state that our search found in HSE06, unlike the real metal; the moments lower it by about 5 meV per atom), ω-Ti (space group P6/mmm, ferrimagnetic in the lowest state that our search found in HSE06, unlike the real metal; HSE06 puts this form 38 meV per atom lower than hcp Ti) and O₂ molecules."]}}, {"method": "HSE06", "program": "VASP 6.6.1", "values": {"formation energy": -3.241}, "notes_on_the_results": {"notes": ["Its formation energy is from bcc Ba (space group Im-3m), fcc Sr (space group Fm-3m), ω-Ti (space group P6/mmm, antiferromagnetic in the lowest state that our search found in HSE06, unlike the real metal; HSE06 puts this form 54 meV per atom lower than hcp Ti) and O₂ molecules."]}}, {"method": "HSE06+D3", "program": "our DFT code", "values": {"formation energy": -3.36}, "vCPU_hours": 0.95, "longest_run": "Our DFT code, HSE06+D3 relaxation (25 atoms, 20 k-points, 6 steps): 59 s on 16 vCPUs (AMD EPYC)", "notes_on_the_results": {"notes": ["Its formation energy is from bcc Ba (space group Im-3m), fcc Sr (space group Fm-3m, ferromagnetic in the lowest state that our search found in HSE06+D3, unlike the real metal; the moments lower it by about 5 meV per atom), ω-Ti (space group P6/mmm, ferrimagnetic in the lowest state that our search found in HSE06+D3, unlike the real metal; HSE06+D3 puts this form 37 meV per atom lower than hcp Ti) and O₂ molecules."]}}, {"method": "HSEsol", "program": "our DFT code", "values": {"formation energy": -3.359}, "vCPU_hours": 3.1, "longest_run": "Our DFT code, HSEsol relaxation (25 atoms, 20 k-points, 6 steps): 7.0 min on 16 vCPUs (Intel Xeon)", "notes_on_the_results": {"notes": ["Its formation energy is from bcc Ba (space group Im-3m), fcc Sr (space group Fm-3m, ferromagnetic in the lowest state that our search found in HSEsol, unlike the real metal), ω-Ti (space group P6/mmm, ferrimagnetic in the lowest state that our search found in HSEsol, unlike the real metal; HSEsol puts this form 27 meV per atom lower than hcp Ti) and O₂ molecules."]}}, {"method": "PBE0", "program": "our DFT code", "values": {}, "vCPU_hours": 0.74, "longest_run": "Our DFT code, PBE0 relaxation (25 atoms, 20 k-points, 5 steps): 45 s on 16 vCPUs (AMD EPYC)"}, {"method": "r²SCAN0", "program": "our DFT code", "values": {}, "vCPU_hours": 0.87, "longest_run": "Our DFT code, r²SCAN0 relaxation (25 atoms, 20 k-points, 6 steps): 72 s on 16 vCPUs (AMD EPYC)", "notes_on_the_results": {"notes": ["Its formation energy is from bcc Ba (space group Im-3m), fcc Sr (space group Fm-3m, ferromagnetic in the lowest state that our search found in r²SCAN0, unlike the real metal), ω-Ti (space group P6/mmm; r²SCAN0 puts this form 25 meV per atom lower than hcp Ti) and O₂ molecules."]}}, {"method": "r²SCANh", "program": "our DFT code", "values": {}, "vCPU_hours": 0.85, "longest_run": "Our DFT code, r²SCANh single point with band energies (25 atoms, 36 k-points, bands at 10 k-points): 63 s on 16 vCPUs (AMD EPYC)", "notes_on_the_results": {"notes": ["Its formation energy is from bcc Ba (space group Im-3m), fcc Sr (space group Fm-3m, ferromagnetic in the lowest state that our search found in r²SCANh, unlike the real metal; the moments lower it by about 15 meV per atom), hcp Ti (space group P6_3/mmc) and O₂ molecules."]}}]}, "without_a_value": [{"methods": ["AM05 in VASP"], "why": "It ran, and gave no value of this that we count. Its report says: Elemental O couldn't be calculated in AM05, so there is no formation energy."}, {"methods": ["r²SCAN-L in VASP"], "why": "Our set-up doesn't run it."}, {"methods": ["OFR2 in VASP"], "why": "Our set-up doesn't run it."}], "notes_on_the_results": {"notes": ["The starting structure is a guess, made by putting Sr on some of the Ba sites of a supercell of BaTiO3, with 25 atoms in the primitive cell."]}}